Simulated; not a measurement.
{"formula": "FrKHfO3", "space_group": "Cmcm", "property": "band gap", "method": {"name": "HSE06, without phonons or spin–orbit coupling, but for the values that name the coupling", "program": "dft", "known_error": "In our tests on crystals other than halides to which it gave 4 to 6 eV, HSE06 missed 14 measured band gaps by 0.4 eV on average, nearly always too narrow, and 28 edges of absorption by as much, either way."}, "notes": ["The change that spin–orbit coupling makes to the gap is from HSE06 made self-consistent with it.", "Coordinates of k are in the reciprocal axes of the conventional cell.", "The remaining notes are on the crystal's structure and ground state.", "Nearly all the compounds of Fr from which the hull is built are copies of like elements' compounds, so a missing competing phase is likelier than usual."], "values": {"band_gap_eV": 4.68, "gap_type": "indirect", "valence_top_at": "zone-boundary point k = (0, 1, 0)", "conduction_bottom_at": "Γ", "least_direct_gap_eV": 4.77, "least_direct_gap_at": "Γ", "band_gap_with_spin_orbit_eV": 4.65, "least_direct_gap_with_spin_orbit_eV": 4.74}, "structure": {"cell": {"a": 6.527, "b": 12.503, "c": 5.966}, "sites": [["Fr", "4c", 0, 0.2377, 0.25], ["K", "4c", 0, 0.9182, 0.25], ["Hf", "4c", 0, 0.5488, 0.25], ["O", "4c", 0, 0.7015, 0.25], ["O", "8e", 0.298, 0, 0]], "relaxed_in": "r²SCAN", "starting_structure": "a guess, made by putting other elements into another crystal's structure, with its cell estimated from like compounds, by learned potentials and a fit to DFT's volumes"}, "ground_state": {"method": "r²SCAN", "program": "dft", "energy_above_hull_meV_per_atom": 0, "band_gap_eV": 3.91, "band_gap_with_spin_orbit_eV": 3.9, "magnetic_order": "none"}, "notes_on_the_results": {"notes": ["The remaining notes are on the crystal's structure and ground state.", "The crystal's relaxation began in space group C2/c with 12 atoms in the primitive cell, and ended within 0.03 Å of the higher symmetry of space group Cmcm."]}, "run_times": {"this_property": ["HSE06 single point with band energies, 2 runs (12 atoms): 18 s (24 k-points, bands at 2 k-points) and 33 s (3×3×3 k-mesh, bands at 1 k-point) on 16 vCPUs (Intel Xeon).", "HSE06+SOC single point with band energies (12 atoms, 3×3×3 k-mesh, bands at 1 k-point): 7.4 min on 32 vCPUs (Intel Xeon).", "Together these used 4.2 vCPU-hours."]}}